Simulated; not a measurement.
{"property": "local vibrational modes of a defect", "host": "β-Ga₂O₃", "formula": "Ga2O3", "defect": "Be on a site of Ga paired with Cl on a site of O", "symbol": "Be_Ga–Cl_O", "charge": "+2", "space_group_of_the_host": "C2/m", "series": ["Local modes of Be on a site of Ga paired with another defect, in β-Ga₂O₃", "Local modes of Be_Ga–Cl_O in β-Ga₂O₃, by charge", "Local modes of Be_Ga–Cl_O(+2) across hosts"], "method": "Every value is calculated by DFT, and not measured, in the plane-wave PAW program VASP 6.6.1, and is in the meta-GGA r²SCAN unless it's under another method's name. The cell has 80 sites, on the lattice of r²SCAN in our DFT code, with one mean-value k-point, a cutoff of 500 eV and the PAW files Be, Cl_GW, Ga_d_GW and O_GW_new. Its charge has a uniform background, and its forces no correction for that. Each run began with a rough one in PBEsol, from neutral atoms, whose mismatch in charge can set off a BRMIX warning there. The form and spin that it starts from were the lowest at this charge in HSE06, in a search of many sites, shapes and spins in our DFT code, on an earlier build, in which this charge is stable for some Fermi levels. That leaves out states whose carrier spreads into the host's bands. Such a search misses a lower form in about 4% of cases. r²SCAN relaxed that start, and moved each light atom (Be#1 and Cl#2) by ±0.02 Å along three axes. The other force constants began as the perfect supercell's in r²SCAN, with guessed springs for new bonds. Those that a local mode needs were then calculated, by further moves along it, until at least 95% of it lay along calculated moves. That analysis is by our own code. To compare methods, the screened hybrid HSE06 and the GGAs PBEsol and RPBE were each set to relax the defect in that cell, and to move it there along the highest of those modes, up to three (only the highest of a degenerate set), allowing for a small change in their shape. All keep that one lattice. Each method's own would change its values. There is no dispersion term, spin–orbit coupling, temperature or zero-point expansion of the lattice.", "lab_check": "For modes of heavier atoms, r²SCAN passed a check against 45 measured lines in semiconductors, with none in an oxide. It found no mode for one. Its harmonic values of the rest were 2.0% off on average and 9% at worst, and its changes between defects in one host were 8% off, with the right sign in 269 of the 270 that were over 3%. HSE06 was about 2% off, and PBEsol and RPBE 3 to 4% too low. Over both H and heavier atoms, 45 isotope shifts were 4.6% off. Most of the measured lines were read in abstracts, reviews and tables, and no mode in a gap of the host's bands was among them.", "known_error": "In 95 defects in oxides, nitrides and other crystals with wide gaps, a cell of about twice this size changed local modes by 0.5% on average and 2.6% at most, but for one that relaxed otherwise. A 2×2×2 k-mesh changed those of about 120 defects by 0.2% on average and 3% at most. Harder PAW files at 950 eV changed 115 defects' modes by 0.5% on average and 7% at most. Moving every atom changed three defects' by at most 0.2%. A mode near a band's edge can count as local in one cell and not in another, and one can be missed if it's weakly localised, above all in a gap, or if it lies mostly on a displaced neighbour. Under 1,000 cm⁻¹ HSE06's values, which come from its forces, are now and then rough. ", "definitions": "A local mode here lies outside the perfect crystal's phonon bands (over 1% above their top, or in a gap and 2.5% clear of them), and has at least 30% of its kinetic energy on the light atoms and their neighbours. The defect's other atoms may have modes of their own, which are given apart, and only where they were calculated and lie over 2% above the bands. The point group is that of the atoms within about 3 Å of the defect, to 0.05 Å. Modes that it makes degenerate are given as one, at their mean, since the cell's shape and its k-points can split them, and can lower the point group too. Wavenumbers are harmonic unless they're called anharmonic, and are for each element's commonest isotope. Whether a mode shows in infrared absorption or Raman scattering isn't calculated. A light atom's force constants and own wavenumbers are with every other atom held, along its three principal axes, and aren't lines of a spectrum. Its quartiles are those of the wavenumbers among which its kinetic energy along that axis is shared once all atoms move. Inside the host's bands these are rough, since they rest mostly on the perfect crystal's force constants, and are no sharp lines. A small v is a vacancy.", "notes": ["In the search this charge was not stable in r²SCAN, so it may not occur in equilibrium.", "In the search another spin lay within about 0.1 eV, so its spin is undecided."], "structure_in_r²SCAN": {"shape": "One Be lies 0.65 Å from a 4-fold site of Ga, with 3 O at 1.57 to 1.62 Å and 1 Cl at 2.31 Å. One Cl lies 0.78 Å from a 3-fold site of O, with 1 O at 1.69 Å, 1 Be at 2.31 Å and 1 Ga at 2.52 Å. Those two atoms are 2.31 Å apart. Of the host's other atoms, these have drawn apart: Ga–O from 1.94 to 2.83 Å.", "point_group": "C1", "atoms_Å": {"Be#1": "0.000 0.000 0.000", "Cl#2": "-1.215 0.244 -1.954", "O#3": "0.744 -1.351 -0.315", "O#4": "0.767 1.364 -0.242", "O#5": "-1.438 -0.037 0.744", "O#6": "-2.619 1.078 -1.534", "Ga#7": "-0.200 1.677 -3.762", "O#8": "-2.114 -0.003 3.231"}, "largest_force_left_eV/Å": 0.006}, "electrons_in_r²SCAN": {"net_spin_μB": 0, "least_gap_within_one_spin_at_the_k_point_eV": 2.2, "energies_of_other_net_spins_above_it_unrelaxed_eV": {"2 μB": 2.33}}, "top_of_the_host's_phonon_bands_in_r²SCAN": "809 cm⁻¹, from the force constants of a perfect cell of 170 sites. Those lack the long-range field of the longest longitudinal optical waves, which may lie higher, or in a gap. Without that field a gap among the optical bands can also close, and a mode in it then isn't listed.", "local_modes": [{"r²SCAN_wavenumber_cm⁻¹": 890, "degeneracy": 1, "lies": "10% above the host's phonon bands", "shares_of_its_kinetic_energy": {"Be#1": 0.66, "O#3": 0.17, "O#4": 0.1}, "moves_for_a_longest_of_1": {"Be#1": "-0.11 0.99 0.08", "O#3": "0.09 -0.37 -0.08", "O#4": "-0.06 -0.28 0.04", "O#5": "0.02 -0.07 -0.02"}, "changes_of_bonds_with_those_moves": {"Be#1–O#3": 1.29, "Be#1–O#4": -1.07, "Be#1–O#5": -0.14}, "by_method_cm⁻¹": {"r²SCAN": 890, "HSE06": 896, "PBEsol": 886, "RPBE": 908}, "methods'_range_as_%_of_their_mean": 2.4}, {"r²SCAN_wavenumber_cm⁻¹": 841, "degeneracy": 1, "lies": "4% above the host's phonon bands, but so near them that the longest longitudinal optical waves, which the cell lacks, may reach it", "shares_of_its_kinetic_energy": {"Be#1": 0.51, "O#5": 0.1, "O#4": 0.09, "O#8": 0.06, "O#3": 0.05}, "moves_for_a_longest_of_1": {"Be#1": "0.92 0.12 -0.38", "O#3": "-0.17 0.14 0.04", "O#4": "-0.21 -0.23 0.04", "O#5": "-0.28 -0.02 0.19", "O#8": "-0.01 0.00 -0.27"}, "changes_of_bonds_with_those_moves": {"Be#1–O#3": -0.62, "Be#1–O#4": -0.91, "Be#1–O#5": 1.33, "Be#1–Cl#2": 0.15}, "by_method_cm⁻¹": {"r²SCAN": 841, "HSE06": 850, "PBEsol": 839, "RPBE": 864}, "methods'_range_as_%_of_their_mean": 2.9}], "light_atoms_in_r²SCAN": [{"atom": "Be#1", "neighbours_Å": {"O#3": 1.574, "O#4": 1.583, "O#5": 1.62, "Cl#2": 2.314}, "principal_axes": [{"axis": "-0.14 0.98 0.10", "force_constant_eV/Å²": 20.1, "own_wavenumber_cm⁻¹": 778, "quartiles_cm⁻¹": [520, 890, 890]}, {"axis": "0.91 0.17 -0.37", "force_constant_eV/Å²": 17.3, "own_wavenumber_cm⁻¹": 722, "quartiles_cm⁻¹": [500, 840, 840]}, {"axis": "-0.38 0.04 -0.92", "force_constant_eV/Å²": 6.74, "own_wavenumber_cm⁻¹": 451, "quartiles_cm⁻¹": [390, 440, 500]}]}, {"atom": "Cl#2", "neighbours_Å": {"O#6": 1.686, "Be#1": 2.314, "Ga#7": 2.521}, "principal_axes": [{"axis": "-0.86 0.41 0.31", "force_constant_eV/Å²": 22.0, "own_wavenumber_cm⁻¹": 413, "quartiles_cm⁻¹": [150, 220, 650]}, {"axis": "0.11 -0.45 0.89", "force_constant_eV/Å²": 10.8, "own_wavenumber_cm⁻¹": 290, "quartiles_cm⁻¹": [240, 270, 300]}, {"axis": "0.50 0.80 0.34", "force_constant_eV/Å²": 6.57, "own_wavenumber_cm⁻¹": 226, "quartiles_cm⁻¹": [180, 220, 230]}]}], "bonds_by_method_Å": {"mean from Be#1 to O#3, O#4 and O#5": {"r²SCAN": 1.592, "HSE06": 1.594, "PBEsol": 1.597, "RPBE": 1.589}, "Cl#2–O#6": {"r²SCAN": 1.686, "HSE06": 1.656, "PBEsol": 1.688, "RPBE": 1.703}}, "host_crystal": {"primitive_cell_Å": ["0.0000 3.0398 0.0000", "-1.3888 0.0000 5.6410", "6.1283 -1.5199 0.0022"], "supercell_matrices": {"80 sites": [[-1, 1, -1], [2, 0, -1], [-3, -1, -1]]}}, "run_times": ["r²SCAN relaxation, force constants and local modes, in VASP, in the small cell (80 atoms): 3,888 s on 16 vCPUs (AMD EPYC).", "HSE06 relaxation and displacements, in VASP, in the small cell (80 atoms): 4,130 s on 32 vCPUs (AMD EPYC).", "PBEsol relaxation and displacements, in VASP, in the small cell (80 atoms): 687 s on 16 vCPUs (AMD EPYC).", "RPBE relaxation and displacements, in VASP, in the small cell (80 atoms): 488 s on 16 vCPUs (AMD EPYC).", "r²SCAN single point at another spin, in VASP, in the small cell (80 atoms): 459 s on 16 vCPUs (Intel Xeon)."]}